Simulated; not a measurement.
{"formula": "CsH4F5", "space_group": "I4_1/a", "property": "effective masses", "method": {"name": "r²SCAN without spin–orbit coupling or phonons, as the bare bands' conductivity masses, averaged over each edge's carriers at 300 K", "program": "The DFT code and BoltzTraP2 26.3.1", "known_error": "We have no test on bands as narrow as its holes', whose masses depend strongly on the functional, and whose real carriers often hop as small polarons, while in our tests the electrons' masses of 12 semiconductors were 8% off HSE06's."}, "notes": ["A carrier's mass is the harmonic mean over directions.", "The distance to the next band is the least at one k-point, among the states within 0.1 eV of the edge.", "Values are capped at 50 mₑ. A heavier mass is only rough, and the interpolation's noise can make it far too light.", "Coordinates of k are in the reciprocal axes of the conventional cell.", "The remaining notes are on the crystal's structure and ground state.", "The gap of a halide in r²SCAN is typically 25 to 35% too narrow, by our tests."], "caution": "Some of these results are doubtful; see the notes after them.", "structure": {"origin_choice": 2, "cell": {"a": 6.683, "c": 13.877}, "sites": [["Cs", "4a", 0, 0.25, 0.125], ["H", "16f", 0.1196, 0.1159, 0.6869], ["F", "4b", 0, 0.25, 0.625], ["F", "16f", 0.1972, 0.0238, 0.7256]], "relaxed_in": "r²SCAN", "starting_structure": "a guess, made by putting other elements into another crystal's structure, and relaxing or resizing it with learned potentials"}, "values": {"electron_mass_mₑ": 0.6, "electron_density_of_states_mass_mₑ": 0.6, "effective_density_of_conduction_states_at_300_K_per_cm3": 1.2e+19, "conduction_bottom_at": "Γ", "distance_to_the_next_conduction_band_eV": 1.77, "hole_mass_mₑ": 37, "hole_masses_by_direction_mₑ": {"in the ab plane": 27, "along c": "over 50"}, "hole_density_of_states_mass_mₑ": 37, "effective_density_of_valence_states_at_300_K_per_cm3": 5.7e+21, "valence_top_at": "near k = (0.6, 0, 0)", "distance_to_the_next_valence_band_eV": 0.0}, "ground_state": {"method": "r²SCAN", "program": "dft", "energy_above_hull_meV_per_atom": 0, "magnetic_order": "none"}, "notes_on_the_results": {"notes": ["Holes, whose edge lies at a point near k = (0.6, 0, 0): 26.7 mₑ in the ab plane and 140 along c, with a harmonic mean of 36.5. Their density-of-states mass, with all bands and valleys, is 37.3 mₑ. At the edge's own wavevector, the next band lies 0.03 eV lower. Among the states within 0.1 eV of the edge, that vertical distance falls to zero.", "A check of the slopes at some points suggests that the interpolation makes the holes about 12% too heavy."]}, "run_times": {"this_property": ["r²SCAN single point with band energies, 5 runs (20 atoms, 32 k-points): from 4 s (bands at 34 k-points) to 13 s (bands at 320 k-points) on 16 vCPUs (AMD EPYC), summing to 52 s.", "r²SCAN single point with band energies (20 atoms, 32 k-points, bands at 1 k-point): 12 s on 4 vCPUs (Intel Xeon).", "BoltzTraP2, band interpolation and Boltzmann transport (20 atoms, 17 bands, 273 irreducible k-points): 6 s on 4 vCPUs (AMD EPYC).", "Together these used 15 vCPU-minutes."]}}